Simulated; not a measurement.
{"title": "Diffusion of Ge through Ta₂C, as an interstitial", "series": ["Ge in conducting carbides, between the sites", "Guests in Ta₂C, between the sites"], "method": "Plane-wave PAW DFT in our DFT code, in a neutral periodic cell of the ideal crystal, of fixed size, at 0 K, with no zero-point energy or spin–orbit coupling. The learned potentials PET-MAD-S 1.6 and PET-OMat-S 1.0 proposed starting structures, and give none of the values. r²SCAN relaxed them with quicker settings: a 2×2×2 k-mesh, a smearing of 0.2 eV, coarser grids, larger cores for a host's late metals, and plane waves that fade out around 390 eV. r²SCAN's energies are single points at those structures, on a 6×6×6 mesh (interpolated from a coarser one) with that cutoff at 390 eV and a search for lower electronic and magnetic states, and are extrapolated from a smearing of 0.1 eV to none. PBEsol, RPBE and optB86b-vdW gave single points on the coarse mesh, with spin only where r²SCAN has moments and with those structures stretched to each one's own lattice, and take r²SCAN's correction for the mesh. Tantalum has 13 valence electrons.", "search": "As the barrier was high, each potential led a search of its own. In the one that is kept, the potential found 16 forms and tried 97 paths between them. Over both, r²SCAN made 44 relaxations, screened the saddles that could matter by single points, and made 21 climbing-image elastic bands, from bent starts. No saddle's vibrations were calculated. The search lets the guest push out a host atom that stays near, but adds no other defect to the ideal crystal. This is diffusion through the perfect lattice, while in a real film grain boundaries are often much faster.", "definitions": "The migration barrier is the highest saddle of the lowest path found on which the guest can travel without end, over the defect's lowest form. The highest saddle over the guest's own element is the solution energy plus the barrier. The guest comes from diamond-cubic Ge. The host's formation energy takes its carbon from diamond. A relaxation volume is by how much the defect would swell the crystal at a fixed shape (which the bulk modulus also assumes), and directions are on the conventional cell's three axes.", "known_errors": "Interstitials' barriers in compounds haven't been checked against measurements. In tests, a final mesh 1.6 times as dense moved 9 barriers by 0.01 eV on average (0.4% of their size, and 0.03 eV at most), and 21 vacancies' formation energies by 0.03 eV on average (1.4% of their size, and 0.13 eV at most). Cells of twice the size moved 14 barriers by 0.09 eV on average (3.0% of their size, and 0.39 eV at most), and 12 vacancies' formation energies by 0.07 eV on average (2.3% of their size, and 0.29 eV at most). VASP in our DFT code's place moved 7 barriers by 0.01 eV on average (0.3% of their size, and 0.02 eV at most), and 4 vacancies' formation energies by 0.01 eV on average (0.3% of their size, and 0.02 eV at most). The search can miss a lower path or form. Of 53 routes that a test searched again, twice as hard and with other potentials, 4 ended with a saddle or a resting form over 0.1 eV lower, and 2 with one that much higher, by up to 23% of the barrier. ", "host": {"name": "Ta₂C", "structure": "anti-CdI₂ type", "space_group": "P-3m1 (164)", "r²SCAN lattice constants, Å": [3.11, 3.11, 4.942], "r²SCAN bulk modulus, GPa": 270, "supercell": "108 sites, at least 11.85 Å from their images", "formation energy, eV per atom": {"r²SCAN": -0.73, "PBEsol": -0.67, "RPBE": -0.66, "optB86b-vdW": -0.66}, "r²SCAN mean Bader charges, e": {"Ta": 1.0, "C": -2.01}, "r²SCAN chemical potentials, in eV from the pure elements'": {"Ta-rich": {"Ta": 0.0, "C": -2.19}, "C-rich": {"Ta": -1.1, "C": 0.0}}}, "values": {"migration barrier, eV": {"r²SCAN": 3.42, "PBEsol": 3.56, "RPBE": 3.24, "optB86b-vdW": 3.5}, "solution energy, eV": {"r²SCAN": 5.01, "PBEsol": 4.35, "RPBE": 4.8, "optB86b-vdW": 4.49}, "highest saddle over the guest's own element, eV": {"r²SCAN": 8.44, "PBEsol": 7.91, "RPBE": 8.04, "optB86b-vdW": 7.99}, "directions": "That barrier is for travel within the (0 0 1) plane or any equivalent.", "migration barrier in all three dimensions (an upper bound), eV": {"r²SCAN": 4.66, "PBEsol": 4.57, "RPBE": 4.3, "optB86b-vdW": 4.55}, "with the guest never resting on a host atom's site": {"lowest such form over the lowest of all, eV": {"r²SCAN": 0.32, "PBEsol": 0.26, "RPBE": 0.2, "optB86b-vdW": 0.38}, "migration barrier from that form, eV": {"r²SCAN": 3.11, "PBEsol": 3.3, "RPBE": 3.04, "optB86b-vdW": 3.12}}, "agreement": "r²SCAN, PBEsol, RPBE and optB86b-vdW put the migration barrier from 3.24 to 3.56 eV, a spread of 9% of r²SCAN's value."}, "rates": {"about": "Each is log₁₀ of a rate in s⁻¹, as ν exp(−E/kT) with that functional's energy. ν is 4.7 THz, the frequency in a sine-shaped well of the limiting hop's r²SCAN height, length and mass. That leaves out the entropy and the number of equivalent hops, which can add two or more decades, and an error of 0.1 eV is 0.75 decades at 400 °C.", "one interstitial's passages over the highest saddle": {"100 °C": {"r²SCAN": -33.6, "PBEsol": -35.4, "RPBE": -31.1, "optB86b-vdW": -34.6}, "400 °C": {"r²SCAN": -13.0, "PBEsol": -14.0, "RPBE": -11.6, "optB86b-vdW": -13.6}, "800 °C": {"r²SCAN": -3.4, "PBEsol": -4.1, "RPBE": -2.5, "optB86b-vdW": -3.8}}}, "the lowest form, in r²SCAN": {"form": "The guest is on a site of C, 0.15 Å from its centre. An atom of C (2.6 Å from the guest) lies off the sites, 2.2 Å from an atom of Ta.", "guest's nearest atoms' distances, Å": {"Ta": [2.35, 2.35, 2.35, 2.42, 2.42, 2.42], "C": [2.57]}, "guest's Bader charge, e": -1.0, "guest's Bader volume, Å³": 15.0, "guest's moment, μB": 0.0, "relaxation volume, Å³": 16.1, "atoms around the guest (x y z from it, Å)": "Ta 0.00 2.01 1.23; Ta -1.74 -1.00 1.23; Ta 1.74 -1.00 1.23; Ta 1.66 0.96 -1.48; Ta 0.00 -1.91 -1.48; Ta -1.66 0.96 -1.48; C 0.00 0.00 -2.57; C 1.58 -2.72 -0.14; C -1.58 -2.72 -0.14; C 3.15 0.00 -0.14; C -3.15 0.00 -0.14; C 1.57 2.73 -0.14; C -1.57 2.73 -0.14"}, "the highest saddle, in r²SCAN": {"on a hop in which": "the guest moves 3.11 Å", "guest's nearest atoms' distances, Å": {"Ta": [2.16, 2.16, 2.66, 2.66, 2.66, 2.66]}, "guest's Bader charge, e": -1.15, "guest's Bader volume, Å³": 16.9, "guest's moment, μB": 0.0, "relaxation volume, Å³": 23.8, "atoms around the guest (x y z from it, Å)": "Ta -0.99 0.57 -1.83; Ta 0.99 -0.57 1.83; Ta 2.29 0.46 -1.26; Ta 0.74 -2.22 -1.26; Ta -0.75 2.22 1.26; Ta -2.29 -0.46 1.26; C 0.77 1.39 -2.65; C -0.82 -1.36 -2.65; C 0.82 1.36 2.65; C -0.77 -1.39 2.65; Ta 2.32 2.21 1.26; Ta -0.75 -3.12 1.26; Ta 0.75 3.12 -1.26; Ta -2.32 -2.21 -1.26"}, "path": {"about": "Energies here are r²SCAN's with the quicker settings, over form A, which is the lowest with the final ones. These hops can be repeated without end, and each round advances the guest by 3.11 Å along [1 0 0] on average.", "forms": {"A": {"energy, eV": 0.0, "form": "The guest is on a site of C, 0.15 Å from its centre. An atom of C (2.6 Å from the guest) lies off the sites, 2.2 Å from an atom of Ta."}, "B": {"energy, eV": 0.25, "form": "The guest lies off the sites, 2.17 Å from the nearest."}}, "hops": [{"from": "B", "to": "B", "in which": "the guest moves 3.11 Å", "top, eV": 3.43}]}, "run_times": ["r²SCAN relaxation of the perfect supercell, in our DFT code (108 atoms): 64 s on 16 vCPUs (AMD EPYC).", "r²SCAN single points at the full cutoff, on the fine mesh with a search for lower electronic states, and on the coarse mesh, in our DFT code (108 atoms): 641 s on 16 vCPUs (AMD EPYC).", "single points in PBEsol, RPBE, optB86b-vdW, in our DFT code (108 atoms): 114 s on 8 vCPUs (AMD EPYC).", "relaxations of a reference crystal or molecule in each functional, in our DFT code, 8 runs (1 to 8 atoms): 4 to 23 s each on 8 vCPUs (AMD EPYC).", "a search for forms and paths with the learned potential PET-OMat-S 1.0, which only proposes structures, 2 runs (109 atoms): 1,157 to 1,240 s each on 8 vCPUs (AMD EPYC, Intel Xeon).", "a stretch of the search for the lowest path, which is many r²SCAN relaxations and elastic bands, in our DFT code, 2 runs (109 atoms): 261 to 430 s each on one H100.", "a search for forms and paths with the learned potential PET-MAD-S 1.6, which only proposes structures (109 atoms): 3,327 s on 8 vCPUs (AMD EPYC).", "r²SCAN single points at the full cutoff, on the fine mesh with a search for lower electronic states, and on the coarse mesh, in our DFT code, 6 runs (109 atoms): 27 to 34 s each on one H100.", "single points in PBEsol, RPBE, optB86b-vdW, in our DFT code (109 atoms): 30 s on one H100."]}